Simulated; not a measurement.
{"formula": "Nb9W", "space_group": "P2_1/m", "property": "orbital make-up of the electronic states", "method": {"name": "r²SCAN, with Löwdin's projections of the states", "program": "our DFT code", "known_error": "In our tests on 61 crystals, our DFT code and VASP agreed within 0.05 eV on a centre and 1 point on a share nine times in ten, but another choice of orbitals often changes a share by 10 to 60% of itself, and typically moves a centre by 0.1 eV, or by 0.3 for an early metal's d and 0.7 for a metal's p."}, "notes": ["Our DFT code projects the states on free atoms' orbitals, made orthogonal by Löwdin's method, and our own script averages over energy, so counts and shares are approximate.", "A shell's centre is the mean energy of the middle 80% of its filled states, over all its element's atoms, and its marks are the means around their 10% and 90% points. Its count includes its share of the bonds, so a formally empty shell has one too.", "Energies are from the Fermi level, and states are counted down to −17 eV. A shell may have gaps between its marks, so its centre is a mean and needn't be a level. Weight in a distant band can pull a mark far out, and the centre too.", "Densities of states are of both spins, and are converged to about 5%, except beside narrow peaks and in dips. Those at the Fermi level are averaged over about 0.1 eV, so beside a steep edge they take in its tail.", "The rest of the states lies in shells that aren't named, such as most elements' outer s, or in no orbital, as between the atoms. Most metals' empty p shells aren't projected on, so their neighbours' counts and shares take in part of that weight.", "These states are calculated without spin–orbit coupling, which would split W 5d."], "structure": {"cell": {"a": 8.03, "b": 4.639, "c": 9.898, "beta": 105.51}, "sites": [["Nb", "2e", 0.0483, 0.25, 0.3942], ["Nb", "2e", 0.1497, 0.25, 0.6997], ["Nb", "2e", 0.2438, 0.25, 0.0002], ["Nb", "2e", 0.3509, 0.25, 0.3003], ["Nb", "2e", 0.4496, 0.25, 0.6012], ["Nb", "2e", 0.5493, 0.25, 0.8995], ["Nb", "2e", 0.6539, 0.25, 0.1966], ["Nb", "2e", 0.7505, 0.25, 0.5013], ["Nb", "2e", 0.8551, 0.25, 0.8061], ["W", "2e", 0.95, 0.25, 0.0988]], "relaxed_in": "r²SCAN", "starting_structure": "a guess, made by putting other elements into another crystal's structure, and relaxing or resizing it with learned potentials"}, "values": {"filled_shells": {"Nb 4d": {"electrons_per_atom": 4.2, "centre_eV": -1.7, "lower_mark_eV": -3.4, "upper_mark_eV": -0.3}, "W 5d": {"electrons_per_atom": 4.9, "centre_eV": -1.96, "lower_mark_eV": -3.6, "upper_mark_eV": -0.4}}, "states_at_the_fermi_level_per_eV_per_atom": 1.26, "mean_states_per_eV_per_atom_in_ranges_from_the_fermi_level": {"−1.5 to 0 eV": 1.43, "−0.3 to 0 eV": 1.5, "0 to 0.3 eV": 1.05, "0 to 1.5 eV": 0.6}, "shares_at_the_fermi_level_percent": {"Nb 4d": 80, "W 5d": 6, "the rest": 14}, "states_at_the_fermi_level_per_eV_per_atom_of_its_element": {"Nb 4d": 1.12, "W 5d": 0.77}}, "ground_state": {"method": "r²SCAN", "program": "our DFT code", "energy_above_hull_meV_per_atom": 7, "magnetic_order": "none"}, "notes_on_the_results": {"notes": ["Within 1.5 eV of the Fermi level the density of states, per eV and atom and averaged over about 0.1 eV, is highest (1.92) at the lower end of that range. Within 1.5 eV of the Fermi level it is lowest (0.41) at +0.95 eV."]}, "run_times": {"this_property": ["Our DFT code, r²SCAN single point with density of states (20 atoms, 160 k-points, 882-point k-mesh for the density of states): 1.9 min on 16 vCPUs (AMD EPYC)."]}}